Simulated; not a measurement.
{"series": "Ordered monolayers: R–PO(OH)₂ → RPO₃H* + H*; bare β-Ga₂O₃(010), rebuilt into ridges; 1.46 molecules per nm²", "what_changes": "the tail", "about": "These values are gathered from the members' own records, and the series may have further members that aren't given here. A pair of members is compared in the methods that have both. The methods disagree on it if two put it in opposite orders, each by more than any stated margin, and it's otherwise too close to tell if one is within that margin. Signs are counted likewise. A percentage is null where the mean size is within the margin. Agreement between methods doesn't show that they're right.", "quantities": [{"quantity": "the energy of the equation, per molecule, in eV", "methods_and_checks": ["Plane-wave PAW DFT in VASP 6.6.1, at 0 K with no vibrations. rev-vdW-DF2 relaxed the structures, and r²SCAN+rVV10, optB88-vdW and BEEF-vdW are single points on those. These calculations missed our marks against measured monolayers, as their changes of work function are off by 69 to 87%, mostly too negative, and their energies are unchecked. A second, harder search of 55 random layers found a packing over 0.1 eV lower for 3 of them, by up to 0.3 eV (16%). It moved their changes of work function, which depend strongly on the packing, by about 0.14 eV (12%) on average, and by up to 1.6 eV."], "members": [{"member": "R = butyl", "note": "Protons moved as it relaxed. In each cell the molecules have given 2 to the face, where by the equation they give 1. The values are of the relaxed structure. One of the face's Ga has moved by 1.3 Å under the layer, and the values include that change of the face.", "rev-vdW-DF2": -4.17, "r²SCAN+rVV10": -4.84, "optB88-vdW": -4.47, "BEEF-vdW": -3.48}, {"member": "R = phenyl", "note": "Protons moved as it relaxed. In each cell the molecules have given 2 to the face, where by the equation they give 1. The values are of the relaxed structure. One of the face's Ga has moved by 1.3 Å under the layer, and the values include that change of the face.", "rev-vdW-DF2": -4.17, "r²SCAN+rVV10": -4.83, "optB88-vdW": -4.45, "BEEF-vdW": -3.53}, {"member": "R = octyl", "note": "Protons moved as it relaxed. In each cell the molecules have given 2 to the face, where by the equation they give 1. The values are of the relaxed structure. One of the face's Ga has moved by 1.3 Å under the layer, and the values include that change of the face.", "rev-vdW-DF2": -4.53, "r²SCAN+rVV10": -5.25, "optB88-vdW": -4.98, "BEEF-vdW": -3.78}, {"member": "R = 1H,1H,2H,2H-perfluorodecyl", "note": "Protons moved as it relaxed. In each cell the molecules have given 2 to the face, where by the equation they give 1. The values are of the relaxed structure. One of the face's Ga has moved by 1.3 Å under the layer, and the values include that change of the face.", "rev-vdW-DF2": -4.75, "r²SCAN+rVV10": -5.57, "optB88-vdW": -5.38, "BEEF-vdW": -4.21}, {"member": "R = dodecyl", "note": "Protons moved as it relaxed. In each cell the molecules have given 2 to the face, where by the equation they give 1. The values are of the relaxed structure. One of the face's Ga has moved by 1.3 Å under the layer, and the values include that change of the face.", "rev-vdW-DF2": -4.75, "r²SCAN+rVV10": -5.45, "optB88-vdW": -5.3, "BEEF-vdW": -3.95}, {"member": "R = octadecyl", "note": "Protons moved as it relaxed. In each cell the molecules have given 2 to the face, where by the equation they give 1. The values are of the relaxed structure. One of the face's Ga has moved by 1.3 Å under the layer, and the values include that change of the face.", "rev-vdW-DF2": -5.22, "r²SCAN+rVV10": -5.93, "optB88-vdW": -5.98, "BEEF-vdW": -4.36}], "agreement": {"margin": 0.1, "all methods": {"on_each_member's_sign": {"agree": 6, "disagree": 0}, "on_each_pair's_order": {"agree": 13, "disagree": 0, "too_close_to_tell": 2}}, "r²SCAN+rVV10 against rev-vdW-DF2": {"on_each_member's_sign": {"agree": 6, "disagree": 0}, "on_each_pair's_order": {"agree": 13, "disagree": 0, "too_close_to_tell": 2}, "mean_difference": -0.713, "mean_absolute_difference_as_percent_of_the_mean_size": 15.5, "mean_absolute_difference_in_changes_between_members_as_percent_of_their_mean_size": 13.3}, "optB88-vdW against rev-vdW-DF2": {"on_each_member's_sign": {"agree": 6, "disagree": 0}, "on_each_pair's_order": {"agree": 13, "disagree": 0, "too_close_to_tell": 2}, "mean_difference": -0.495, "mean_absolute_difference_as_percent_of_the_mean_size": 10.8, "mean_absolute_difference_in_changes_between_members_as_percent_of_their_mean_size": 48.4}, "BEEF-vdW against rev-vdW-DF2": {"on_each_member's_sign": {"agree": 6, "disagree": 0}, "on_each_pair's_order": {"agree": 13, "disagree": 0, "too_close_to_tell": 2}, "mean_difference": 0.713, "mean_absolute_difference_as_percent_of_the_mean_size": 15.5, "mean_absolute_difference_in_changes_between_members_as_percent_of_their_mean_size": 29.7}}}, {"quantity": "the change of work function, in eV", "methods_and_checks": ["Plane-wave PAW DFT in VASP 6.6.1, at 0 K with no vibrations. rev-vdW-DF2 relaxed the structures, and r²SCAN+rVV10, optB88-vdW and BEEF-vdW are single points on those. These calculations missed our marks against measured monolayers, as their changes of work function are off by 69 to 87%, mostly too negative, and their energies are unchecked. A second, harder search of 55 random layers found a packing over 0.1 eV lower for 3 of them, by up to 0.3 eV (16%). It moved their changes of work function, which depend strongly on the packing, by about 0.14 eV (12%) on average, and by up to 1.6 eV."], "members": [{"member": "R = butyl", "note": "Protons moved as it relaxed. In each cell the molecules have given 2 to the face, where by the equation they give 1. The values are of the relaxed structure. One of the face's Ga has moved by 1.3 Å under the layer, and the values include that change of the face.", "rev-vdW-DF2": -1.95, "r²SCAN+rVV10": -2.0, "optB88-vdW": -1.95, "BEEF-vdW": -1.93}, {"member": "R = phenyl", "note": "Protons moved as it relaxed. In each cell the molecules have given 2 to the face, where by the equation they give 1. The values are of the relaxed structure. One of the face's Ga has moved by 1.3 Å under the layer, and the values include that change of the face.", "rev-vdW-DF2": -1.88, "r²SCAN+rVV10": -1.92, "optB88-vdW": -1.88, "BEEF-vdW": -1.85}, {"member": "R = octyl", "note": "Protons moved as it relaxed. In each cell the molecules have given 2 to the face, where by the equation they give 1. The values are of the relaxed structure. One of the face's Ga has moved by 1.3 Å under the layer, and the values include that change of the face.", "rev-vdW-DF2": -2.01, "r²SCAN+rVV10": -2.06, "optB88-vdW": -2.01, "BEEF-vdW": -1.99}, {"member": "R = 1H,1H,2H,2H-perfluorodecyl", "note": "Protons moved as it relaxed. In each cell the molecules have given 2 to the face, where by the equation they give 1. The values are of the relaxed structure. One of the face's Ga has moved by 1.3 Å under the layer, and the values include that change of the face.", "rev-vdW-DF2": -1.33, "r²SCAN+rVV10": -1.37, "optB88-vdW": -1.33, "BEEF-vdW": -1.31}, {"member": "R = dodecyl", "note": "Protons moved as it relaxed. In each cell the molecules have given 2 to the face, where by the equation they give 1. The values are of the relaxed structure. One of the face's Ga has moved by 1.3 Å under the layer, and the values include that change of the face.", "rev-vdW-DF2": -2.06, "r²SCAN+rVV10": -2.1, "optB88-vdW": -2.06, "BEEF-vdW": -2.03}, {"member": "R = octadecyl", "note": "Protons moved as it relaxed. In each cell the molecules have given 2 to the face, where by the equation they give 1. The values are of the relaxed structure. One of the face's Ga has moved by 1.3 Å under the layer, and the values include that change of the face.", "rev-vdW-DF2": -2.07, "r²SCAN+rVV10": -2.12, "optB88-vdW": -2.07, "BEEF-vdW": -2.05}], "agreement": {"margin": 0.3, "all methods": {"on_each_member's_sign": {"agree": 6, "disagree": 0}, "on_each_pair's_order": {"agree": 5, "disagree": 0, "too_close_to_tell": 10}}, "r²SCAN+rVV10 against rev-vdW-DF2": {"on_each_member's_sign": {"agree": 6, "disagree": 0}, "on_each_pair's_order": {"agree": 5, "disagree": 0, "too_close_to_tell": 10}, "mean_difference": -0.045, "mean_absolute_difference_as_percent_of_the_mean_size": 2.4, "mean_absolute_difference_in_changes_between_members_as_percent_of_their_mean_size": null}, "optB88-vdW against rev-vdW-DF2": {"on_each_member's_sign": {"agree": 6, "disagree": 0}, "on_each_pair's_order": {"agree": 5, "disagree": 0, "too_close_to_tell": 10}, "mean_difference": 0.0, "mean_absolute_difference_as_percent_of_the_mean_size": 0.0, "mean_absolute_difference_in_changes_between_members_as_percent_of_their_mean_size": null}, "BEEF-vdW against rev-vdW-DF2": {"on_each_member's_sign": {"agree": 6, "disagree": 0}, "on_each_pair's_order": {"agree": 5, "disagree": 0, "too_close_to_tell": 10}, "mean_difference": 0.0233, "mean_absolute_difference_as_percent_of_the_mean_size": 1.2, "mean_absolute_difference_in_changes_between_members_as_percent_of_their_mean_size": null}}}]}